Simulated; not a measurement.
{"material": "P-4m2 InGaP₂(001) [zincblende (100)] on P4/nmm PrOCl(001)", "family": "junctions of semiconductors and insulators", "design": {"substrate": "PrOCl", "film": "InGaP2", "fit": 1}, "method": "One abrupt interface between two stoichiometric slabs in vacuum, at 0 K, with the film strained to the substrate. Indices are on the axes of each space group's standard setting. Each crystal was relaxed beforehand in r²SCAN+rVV10 in VASP. The learned potential PET-MAD ranked its faces and endings, and with D3 chose the arrangement, and but for magnetic metals and some other magnets set the film's thinning and inner displacements and each slab's far face, which DFT holds as they are. r²SCAN+rVV10 in our DFT code (PAW, 480 eV, dipole correction) relaxed up to 6 Å on each side of the interface, and the same atoms of each slab alone, for up to three pairs of endings. The values are those of the pair with the highest work of separation less the cost of its two cuts, which is the potential's less what the bare slabs gain in DFT. Band edges are those of the unstrained bulk crystals in HSE06, plus any spin–orbit shift from r²SCAN in VASP, lined up by the atoms' potentials in each slab's middle, and followed to the interface along any field there.", "check_against_measurements": {"summary": "The valence offsets were compared with published measurements on 103 pairs, whatever face was measured, and the conduction offsets on 40, many of them derived from measured gaps. They were 0.91 and 0.93 eV off (root mean square). Half of the valence offsets were within 0.38 eV, but 19 missed by over 1 eV, and the worst by 3.9 eV. Sorted afterwards, those with a face that is said to be made neutral by a partly filled plane, or with a warning of a field, did no better than predicting no change, and those with a gap of over 6 eV were about 1.2 eV off. The work and the dipole are unchecked. About a fifth of the library was added after this comparison: most of its magnets, ordered alloys and semimetals, every crystal of over 24 atoms, and those with Pr, Nd or a noble gas.", "properties": {"valence offset": {"bar": "missed, with a mean error in a change of 0.92 eV, against a bar of 0.35 and 1.76 for predicting no change", "least_change_taken_as_resolved": "0.95 eV"}, "conduction offset": {"bar": "missed, with a mean error in a change of 0.70 eV, against a bar of 0.35 and 1.42 for predicting no change", "least_change_taken_as_resolved": "0.95 eV"}}}, "warnings": ["Under this face, InGaP₂'s ordered cell has planes with unlike shares of In and Ga, where a random alloy's are alike. So its bare levels and the values belong to this ordering and ending, and needn't be the alloy's.", "The 4f electrons of Pr are held in the core, as for a trivalent atom, by pslibrary's PAW files with an added f projector that was set by agreement with VASP.", "In real PrOCl, 4f levels can lie inside this gap, which may then be narrower by over 1 eV, with a higher valence edge, and neither code has them.", "InGaP₂ is a small ordered cell, which stands for a crystal whose mixed atoms are usually disordered. Its gap and band edges may differ from a random one's by a few tenths of an eV.", "Nothing tests how far the two crystals would react in time, or whether this interface could be grown. Other faces, endings or oxygen contents can give very different values."], "caution": "Some of these results are doubtful; see the notes after them.", "substrate": {"formula": "PrOCl", "space_group": "P4/nmm", "lattice_lengths_A": [4.068, 4.068, 6.804], "face": "(001)", "cells_in_the_ending": 1, "outer_planes_before_relaxing": "Cl, Pr at 1.3 Å, O₂ at 2.5 Å", "on_the_relaxed_bare_face": "each element's outermost atom lies at a depth of 0.0 Å for Cl, 1.4 Å for Pr and 2.6 Å for O", "hse06_gap_eV": 5.89, "r2scan_rvv10_gap_without_spin_orbit_coupling_eV": 4.99, "spin_orbit_coupling_included": true, "bare_ionisation_energy_eV": 7.98, "bare_electron_affinity_eV": 2.09}, "film": {"formula": "InGaP2", "space_group": "P-4m2", "lattice_lengths_A": [3.985, 3.985, 5.709], "face": "(001)", "cells_in_the_ending": 2, "outer_planes_before_relaxing": "Ga, P₂ at 1.3 Å, In₂ at 2.9 Å", "on_the_relaxed_bare_face": "each element's outermost atom lies at a depth of 0.0 Å for Ga, 0.1 Å for P and 1.7 Å for In", "note": "The lattice lengths are the unstrained crystal's, and the bare levels the strained film's.", "hse06_gap_eV": 1.78, "r2scan_rvv10_gap_without_spin_orbit_coupling_eV": 1.39, "spin_orbit_coupling_included": true, "bare_ionisation_energy_eV": 5.44, "bare_electron_affinity_eV": 3.66}, "fit": "2 cells of InGaP₂(001) on 2 of PrOCl(001), with [110] along [110], in 33.1 Å² and 68 atoms; the film is strained by +2.1% and +2.1% in the plane and −2.1% along its normal", "values": {"valence_offset_eV": 2.66, "conduction_offset_eV": -1.45, "work_of_separation_J_per_m2": 0.61, "shortest_distance_across_A": 2.7, "interface_dipole_eV": 0.12, "alignment": "straddling (type I), with the lower conduction edge in InGaP₂ and the higher valence edge in InGaP₂"}, "standard_errors": {}, "definitions": {"valence_offset_eV": "The film's valence edge less the substrate's.", "conduction_offset_eV": "The film's conduction edge less the substrate's.", "work_of_separation_J_per_m2": "The energy to part the interface into two relaxed slabs, with the film still strained.", "shortest_distance_across_A": "The shortest distance between an atom of the substrate and one of the film.", "interface_dipole_eV": "How far joining raises the film's levels against the substrate's, from where a common vacuum level puts them."}, "search": ["the learned potential PET-MAD, with D3's dispersion, relaxed 32 placings of 2 pairs of endings, and has a work of separation of 0.60 J/m² for this one", "PrOCl ends, before relaxing and in one cell of its face, in Cl, Pr at 1.3 Å, O₂ at 2.5 Å", "InGaP₂(001) is made neutral by a partly filled outer plane, and ends, before relaxing and in 2 cells of its face, in Ga, P₂ at 1.3 Å, In₂ at 2.9 Å", "InGaP₂'s indices are on its ordered cell's axes, and its (001) is the (100) face of its parent zincblende", "the potential has no spin, and was given La in place of Pr"], "other_endings": ["in the same DFT with InGaP₂ ending in In, P₂ at 1.5 Å, Ga₂ at 2.9 Å, which ranks 0.11 J/m² behind: valence offset +2.77 eV, conduction offset −1.34 eV, dipole −0.20 eV and work of separation 0.59 J/m², with a bare ionisation energy of 5.01 eV for InGaP₂ and In–Cl nearest across (its joined cell's furthest atom, of In, moved 1.11 Å)"], "bonding": "shortest distance across 2.70 Å (Ga–Cl, the film's atom first); contacts within 1.17 times their covalent radii and 0.7 Å of both atoms' shortest: P–Pr 6.0 per nm² at 3.48 Å", "structure": {"cell_A": [[4.068, 4.068, 0.0], [-4.068, 4.068, 0.0], [0.0, 0.0, 56.0]], "symbols": "Cl Pr O O Pr Cl Cl Pr O O Pr Cl Cl Pr O O Pr Cl Cl Pr O O Pr Cl Cl Pr O O Pr Cl Cl Pr O O Pr Cl Ga P P In In P P Ga Ga P P In In P P Ga Ga P P In In P P Ga Ga P P In In P P Ga", "substrate_atoms": 36, "positions_from_the_learned_potential_A": [[-2.03, 4.07, 7.44], [0.0, 2.03, 8.86], [-4.06, 4.07, 10.09], [-2.03, 6.1, 10.09], [-2.03, 4.07, 11.31], [0.0, 2.03, 12.69], [-2.03, 4.07, 14.43], [0.0, 2.03, 15.76], [0.0, 0.0, 16.96], [2.03, 2.03, 16.96], [-2.03, 4.07, 18.16], [0.0, 2.03, 19.49], [-2.03, 4.07, 21.24], [0.01, 2.03, 22.6], [-4.06, 4.07, 23.83], [-2.03, 6.1, 23.81], [-2.03, 4.06, 25.06], [0.12, 2.03, 26.39], [2.03, 4.07, 7.44], [0.0, 6.1, 8.86], [0.01, 4.07, 10.09], [-2.03, 2.03, 10.09], [2.04, 4.07, 11.31], [0.0, 6.1, 12.69], [2.03, 4.07, 14.43], [0.0, 6.1, 15.76], [0.0, 4.07, 16.96], [2.03, 6.1, 16.96], [2.03, 4.07, 18.16], [0.0, 6.1, 19.49], [2.03, 4.07, 21.24], [-0.0, 6.1, 22.6], [0.0, 4.07, 23.83], [-2.03, 2.03, 23.85], [2.04, 4.07, 25.06], [-0.12, 6.1, 26.39], [2.03, 6.1, 48.56], [0.15, 2.04, 48.49], [-0.16, 6.11, 48.49], [4.06, 4.07, 46.88], [-0.01, 4.07, 46.88], [2.03, 4.06, 45.36], [-2.04, 4.08, 45.36], [2.03, 6.1, 44.09], [2.03, 2.03, 44.09], [-0.0, 2.03, 42.81], [-0.0, 6.1, 42.81], [4.07, 4.07, 41.29], [-0.0, 4.07, 41.29], [2.03, 4.07, 39.78], [-2.04, 4.07, 39.78], [2.03, 6.1, 38.5], [2.03, 2.03, 38.5], [-0.0, 2.03, 37.22], [-0.0, 6.1, 37.22], [4.07, 4.07, 35.71], [-0.0, 4.07, 35.71], [2.03, 4.07, 34.19], [-2.04, 4.07, 34.19], [2.03, 6.1, 32.91], [2.03, 2.03, 32.91], [0.0, 2.03, 31.64], [-0.0, 6.1, 31.64], [4.07, 4.07, 30.12], [-0.0, 4.07, 30.12], [2.03, 4.24, 28.56], [-2.04, 3.9, 28.56], [2.03, 2.03, 28.29]], "relaxed_positions_A": [[-2.03, 4.07, 7.44], [0.0, 2.03, 8.86], [-4.06, 4.07, 10.09], [-2.03, 6.1, 10.09], [-2.03, 4.07, 11.31], [0.0, 2.03, 12.69], [-2.03, 4.07, 14.43], [0.0, 2.03, 15.76], [0.0, 0.0, 16.96], [2.03, 2.03, 16.96], [-2.03, 4.07, 18.16], [0.0, 2.03, 19.49], [-2.03, 4.07, 21.24], [-0.0, 2.03, 22.58], [-4.07, 4.07, 23.78], [-2.03, 6.1, 23.76], [-2.03, 4.07, 24.99], [0.11, 2.03, 26.31], [2.03, 4.07, 7.44], [0.0, 6.1, 8.86], [0.01, 4.07, 10.09], [-2.03, 2.03, 10.09], [2.04, 4.07, 11.31], [0.0, 6.1, 12.69], [2.03, 4.07, 14.43], [0.0, 6.1, 15.76], [0.0, 4.07, 16.96], [2.03, 6.1, 16.96], [2.03, 4.07, 18.16], [0.0, 6.1, 19.49], [2.03, 4.07, 21.24], [0.0, 6.1, 22.58], [0.0, 4.07, 23.78], [-2.03, 2.03, 23.81], [2.03, 4.07, 24.99], [-0.11, 6.1, 26.31], [2.03, 6.1, 48.48], [0.16, 2.04, 48.4], [-0.16, 6.11, 48.4], [4.06, 4.07, 46.79], [-0.01, 4.07, 46.8], [2.03, 4.06, 45.27], [-2.04, 4.08, 45.27], [2.03, 6.1, 44.0], [2.03, 2.03, 44.0], [-0.0, 2.03, 42.72], [-0.0, 6.1, 42.72], [4.07, 4.07, 41.21], [-0.0, 4.07, 41.21], [2.03, 4.07, 39.69], [-2.03, 4.07, 39.69], [2.03, 6.1, 38.42], [2.03, 2.03, 38.42], [-0.0, 2.03, 37.14], [-0.0, 6.1, 37.14], [4.07, 4.07, 35.62], [-0.0, 4.07, 35.62], [2.03, 4.07, 34.11], [-2.03, 4.07, 34.11], [2.03, 6.1, 32.83], [2.03, 2.03, 32.83], [0.0, 2.04, 31.55], [-0.0, 6.1, 31.55], [4.07, 4.07, 30.03], [-0.0, 4.07, 30.03], [2.03, 4.24, 28.46], [-2.03, 3.9, 28.46], [2.03, 2.04, 28.21]], "largest_force_eV_per_A": 0.025}, "notes_on_the_results": {"warnings": ["InGaP₂'s bare levels, and so the dipole, are those of its partly filled plane, and may be far from a real surface's. So may the line-up, where the crystals hardly bond."]}, "run_times": ["structure search with the learned potential PET-MAD and D3 (68 atoms): 97 s on 16 vCPUs (Intel Xeon).", "r²SCAN+rVV10 potentials and edges of a bulk crystal in our DFT code, 2 runs (4 to 6 atoms): 5 to 6 s each on 16 vCPUs (AMD EPYC).", "HSE06 band edges of a bulk crystal in our DFT code (6 atoms): 62 s on 16 vCPUs (AMD EPYC).", "HSE06 band edges of a bulk crystal in our DFT code (4 atoms): 8 s on 16 vCPUs (AMD EPYC).", "r²SCAN+rVV10 relaxation of a slab in our DFT code, 5 runs (32 to 68 atoms): 49 to 321 s each on 16 vCPUs (Intel Xeon).", "r²SCAN+rVV10 single point of a slab in our DFT code, 5 runs (32 to 68 atoms): 22 to 103 s each on 16 vCPUs (Intel Xeon)."]}